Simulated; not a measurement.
{"material": "P-3m1 HfTe₂(0001) on I-42d CdGeAs₂(110)", "family": "metals on semiconductors and insulators", "design": {"substrate": "CdGeAs2", "film": "HfTe2", "fit": 1}, "method": "One abrupt interface between two stoichiometric slabs in vacuum, at 0 K, with the film strained to the substrate. Indices are on the axes of each space group's standard setting. Each crystal was relaxed beforehand in r²SCAN+rVV10 in VASP. The learned potential PET-MAD ranked its faces and endings, and with D3 chose the arrangement, and but for magnetic metals and some other magnets set the film's thinning and inner displacements and each slab's far face, which DFT holds as they are. r²SCAN+rVV10 in our DFT code (PAW, 480 eV, dipole correction) relaxed up to 6 Å on each side of the interface, and the same atoms of each slab alone, for up to three pairs of endings. The values are those of the pair with the highest work of separation less the cost of its two cuts, which is the potential's less what the bare slabs gain in DFT. Band edges are those of the unstrained bulk crystals in HSE06, plus any spin–orbit shift from r²SCAN in VASP, lined up by the atoms' potentials in each slab's middle, and followed to the interface along any field there.", "check_against_measurements": {"summary": "The barriers were compared with published measurements on 249 pairs, whatever face was measured and with a pair's two barriers related by its measured gap, and were 0.45 eV off for electrons and 0.53 for holes (root mean square), with the largest misses on wide gaps. Their differences between two substrates under one metal beat predicting none, though for electrons only narrowly without the gaps of over 5 eV, but those between two metals on one substrate didn't: they were 0.44 eV off against 0.38, though 70% of those measured at 0.2 eV or more had the right sign. The works were compared with those of 62 pairs, mostly from liquid drops on ceramics or glass and then raised by 28% (the median by which the solid metals' calculated surface energies exceed their liquids' measured surface tensions), and were 0.76 J/m² too high on average, most of all on nitrides, SiC and diamond, and their differences were worse than predicting none (1.04 against 0.54 J/m²). The dipole is unchecked. Where two metals' barriers were calculated to differ by 0.65 eV or more, the measured difference was typically a third of that, so a ranking of metals is the calculation's, and may not hold in real contacts. The 25 electron barriers that were calculated at 0.6 eV or less, with 1.5 eV or more for holes, were 0.5 eV too low on average. About a fifth of the library was added after this comparison: most of its magnets, ordered alloys and semimetals, every crystal of over 24 atoms, and those with Pr, Nd or a noble gas. Eleven electron barriers with those metals, seven of them Cr's, were then 0.77 eV off, or 0.43 without Cr on BN, which was 2.2 eV too low. Three more were stopped unfinished.", "properties": {"electron barrier": {"bar": "missed, with an error in a change of substrate of 0.63 eV, against a bar of 0.40 and 1.31 for predicting no change", "least_change_taken_as_resolved": "0.65 eV"}, "hole barrier": {"bar": "missed, with an error in a change of substrate of 0.80 eV, against a bar of 0.40 and 1.71 for predicting no change", "least_change_taken_as_resolved": "0.8 eV"}}, "failed": {"a barrier's change between two metals on one substrate": "an error of 0.44 eV, against a bar of 0.40 and 0.38 for predicting no change", "work of separation": "an error in a change of 1.04 J/m², against a bar of 0.45 and 0.54 for predicting no change"}}, "known_limit": "Against measurements of liquid metals on crystals with a gap, this method's works of separation did worse than predicting no change. They are those of ideal, clean faces, and can be many times the measured ones, above all on diamond, SiC and nitrides. Our DFT code often warns that a k-mesh, which is shifted off Γ, lacks the crystal's symmetry. For 107 bulk crystals with that warning, the HSE06 gaps were within 0.1 eV of VASP's. Its effect on the slabs is untested.", "warnings": ["Nothing tests how far the two crystals would react in time, or whether this interface could be grown. Other faces, endings or oxygen contents can give very different values."], "caution": "Some of these results are doubtful; see the notes after them.", "substrate": {"formula": "CdGeAs2", "space_group": "I-42d", "lattice_lengths_A": [5.96, 5.96, 11.266], "face": "(110)", "cells_in_the_ending": 1, "outer_planes_before_relaxing": "CdGeAs₂, CdGeAs₂ at 2.2 Å", "on_the_relaxed_bare_face": "each element's outermost atom lies at a depth of 0.0 Å for As, 0.9 Å for Cd and 1.0 Å for Ge", "hse06_gap_eV": 0.45, "r2scan_rvv10_gap_without_spin_orbit_coupling_eV": 0.15, "spin_orbit_coupling_included": true, "bare_ionisation_energy_eV": 5.08, "bare_electron_affinity_eV": 4.62}, "film": {"formula": "HfTe2", "space_group": "P-3m1", "lattice_lengths_A": [3.964, 3.964, 6.768], "face": "(0001)", "cells_in_the_ending": 1, "outer_planes_before_relaxing": "Te, Hf at 1.7 Å", "on_the_relaxed_bare_face": "each element's outermost atom lies at a depth of 0.0 Å for Te and 1.8 Å for Hf", "note": "The lattice lengths are the unstrained crystal's, and the bare levels the strained film's.", "bare_work_function_eV": 4.83}, "fit": "7 cells of HfTe₂(0001) on 2 of CdGeAs₂(110), with [1-100] along [1-11], in 95.0 Å² and 130 atoms; the film is strained by +2.9% and −3.2% in the plane and +0.3% along its normal", "values": {"electron_barrier_eV": 0.22, "hole_barrier_eV": 0.23, "work_of_separation_J_per_m2": 0.24, "shortest_distance_across_A": 3.56, "interface_dipole_eV": -0.01}, "standard_errors": {"electron_barrier_eV": 0.2, "hole_barrier_eV": 0.2, "interface_dipole_eV": 0.2}, "definitions": {"electron_barrier_eV": "The substrate's conduction edge less the Fermi level.", "hole_barrier_eV": "The Fermi level less the substrate's valence edge.", "work_of_separation_J_per_m2": "The energy to part the interface into two relaxed slabs, with the film still strained.", "shortest_distance_across_A": "The shortest distance between an atom of the substrate and one of the film.", "interface_dipole_eV": "How far joining raises the film's levels against the substrate's, from where a common vacuum level puts them.", "standard_errors": "Rough allowances for tied endings, a field in a slab, charge in r²SCAN's bands or a semimetal's gap on the k-mesh. They aren't statistical, and leave out the method's own error."}, "search": ["the learned potential PET-MAD, with D3's dispersion, relaxed 32 placings, and has a work of separation of 0.26 J/m² for this one", "CdGeAs₂ ends, before relaxing and in one cell of its face, in CdGeAs₂, CdGeAs₂ at 2.2 Å", "HfTe₂ ends, before relaxing and in one cell of its face, in Te, Hf at 1.7 Å"], "other_endings": [], "bonding": "shortest distance across 3.56 Å (Te–As, the film's atom first); contacts within 1.17 times their covalent radii and 0.7 Å of both atoms' shortest: none", "structure": {"cell_A": [[7.035, 0.0, 0.0], [3.064, 13.498, 0.0], [0.0, 0.0, 50.4]], "symbols": "As Cd Ge As As Cd Ge As As Cd Ge As As Cd Ge As As Cd Ge As As Cd Ge As As Cd Ge As As Cd Ge As As Cd Ge As As Cd Ge As As Cd Ge As As Cd Ge As As Cd Ge As As Cd Ge As As Cd Ge As As Cd Ge As As Cd Ge As As Cd Ge As As Cd Ge As As Cd Ge As As Cd Ge As As Cd Ge As Te Hf Te Te Hf Te Te Hf Te Te Hf Te Te Hf Te Te Hf Te Te Hf Te Te Hf Te Te Hf Te Te Hf Te Te Hf Te Te Hf Te Te Hf Te Te Hf Te", "substrate_atoms": 88, "positions_from_the_learned_potential_A": [[2.6, 6.12, 7.57], [2.2, 3.68, 8.44], [6.55, 0.16, 8.49], [6.84, 2.53, 7.99], [6.13, 5.86, 9.99], [6.67, 13.47, 10.01], [6.01, 3.42, 10.1], [3.71, 2.6, 10.29], [7.2, 2.64, 12.11], [0.01, 0.01, 12.25], [2.5, 3.36, 12.25], [2.59, 5.81, 12.33], [3.58, 2.43, 14.22], [6.04, 3.37, 14.34], [3.52, 0.0, 14.34], [6.25, 6.0, 14.46], [2.73, 6.0, 16.33], [2.52, 3.37, 16.45], [7.03, 0.0, 16.45], [7.1, 2.43, 16.57], [6.1, 5.81, 18.43], [3.52, 0.0, 18.55], [6.04, 3.37, 18.55], [3.72, 2.63, 18.67], [7.24, 2.63, 20.54], [7.03, 0.0, 20.66], [2.52, 3.37, 20.66], [2.59, 5.81, 20.78], [3.58, 2.43, 22.65], [6.04, 3.37, 22.77], [3.52, 0.0, 22.77], [6.25, 6.0, 22.89], [2.73, 6.0, 24.77], [2.54, 3.36, 24.87], [7.04, 0.03, 24.86], [7.09, 2.47, 24.99], [6.12, 5.85, 26.85], [6.62, 13.4, 27.08], [6.02, 3.4, 27.0], [3.72, 2.57, 27.12], [7.14, 2.86, 29.12], [6.69, 0.23, 28.75], [2.29, 3.8, 28.59], [2.44, 5.93, 29.48], [7.64, 12.87, 7.57], [7.25, 10.42, 8.44], [4.57, 6.91, 8.49], [4.85, 9.28, 7.99], [4.15, 12.61, 9.99], [1.62, 6.72, 10.01], [4.02, 10.17, 10.1], [8.76, 9.35, 10.29], [5.22, 9.39, 12.11], [5.06, 6.76, 12.25], [7.55, 10.11, 12.25], [7.64, 12.56, 12.33], [8.63, 9.18, 14.22], [4.06, 10.12, 14.34], [8.57, 6.75, 14.34], [4.26, 12.75, 14.46], [7.78, 12.75, 16.33], [7.57, 10.12, 16.45], [5.05, 6.75, 16.45], [5.11, 9.18, 16.57], [4.12, 12.56, 18.43], [8.57, 6.75, 18.55], [4.06, 10.12, 18.55], [8.77, 9.38, 18.67], [5.26, 9.38, 20.54], [5.05, 6.75, 20.66], [7.57, 10.12, 20.66], [7.64, 12.56, 20.78], [8.63, 9.18, 22.65], [4.06, 10.12, 22.77], [8.57, 6.75, 22.77], [4.26, 12.75, 22.89], [7.78, 12.76, 24.77], [7.56, 10.12, 24.86], [5.05, 6.78, 24.87], [5.09, 9.21, 24.99], [4.12, 12.58, 26.84], [1.58, 6.68, 27.06], [4.0, 10.14, 26.99], [8.73, 9.33, 27.11], [5.1, 9.62, 29.12], [4.75, 6.97, 28.81], [7.29, 10.54, 28.61], [7.48, 12.66, 29.51], [6.99, 3.82, 42.83], [8.12, 5.78, 41.08], [5.81, 5.79, 39.33], [7.06, 3.93, 35.99], [8.21, 5.86, 34.22], [5.89, 5.88, 32.44], [3.53, 1.89, 42.83], [4.67, 3.85, 41.08], [2.36, 3.86, 39.33], [3.62, 2.0, 36.02], [4.75, 3.93, 34.23], [2.42, 3.92, 32.51], [6.73, 11.53, 42.83], [7.86, 13.49, 41.08], [2.49, 0.01, 39.33], [6.83, 11.61, 36.06], [4.88, 0.06, 34.31], [2.56, 0.09, 32.55], [3.14, 13.46, 42.83], [1.22, 1.92, 41.08], [5.94, 1.94, 39.33], [0.17, 0.05, 36.06], [1.29, 1.99, 34.3], [6.01, 1.98, 32.53], [6.86, 7.68, 42.83], [7.99, 9.63, 41.08], [5.68, 9.65, 39.33], [6.95, 7.74, 36.01], [8.12, 9.71, 34.31], [5.8, 9.76, 32.56], [3.27, 9.6, 42.83], [4.41, 11.56, 41.08], [9.13, 11.58, 39.33], [3.39, 9.66, 36.04], [4.52, 11.64, 34.31], [9.25, 11.66, 32.56], [3.4, 5.75, 42.83], [4.54, 7.71, 41.08], [2.23, 7.72, 39.33], [3.48, 5.83, 35.98], [4.65, 7.77, 34.24], [2.32, 7.83, 32.5]], "relaxed_positions_A": [[2.6, 6.12, 7.57], [2.2, 3.68, 8.44], [6.55, 0.16, 8.49], [6.84, 2.53, 7.99], [6.13, 5.86, 9.99], [6.67, 13.47, 10.01], [6.01, 3.42, 10.1], [3.71, 2.6, 10.29], [7.2, 2.64, 12.11], [0.01, 0.01, 12.25], [2.5, 3.36, 12.25], [2.59, 5.81, 12.33], [3.58, 2.43, 14.22], [6.04, 3.37, 14.34], [3.52, 0.0, 14.34], [6.25, 6.0, 14.46], [2.73, 6.0, 16.33], [2.52, 3.37, 16.45], [7.03, 0.0, 16.45], [7.1, 2.43, 16.57], [6.1, 5.81, 18.43], [3.52, 0.0, 18.55], [6.04, 3.37, 18.55], [3.72, 2.63, 18.67], [7.24, 2.63, 20.54], [7.03, 0.0, 20.66], [2.52, 3.37, 20.66], [2.59, 5.81, 20.78], [3.58, 2.43, 22.65], [6.04, 3.37, 22.77], [3.52, 0.0, 22.77], [6.25, 6.0, 22.89], [2.74, 6.01, 24.76], [2.53, 3.36, 24.87], [7.04, 0.04, 24.85], [7.09, 2.48, 25.0], [6.11, 5.87, 26.84], [6.62, 13.4, 27.08], [6.03, 3.43, 26.99], [3.74, 2.57, 27.1], [7.14, 2.89, 29.1], [6.69, 0.27, 28.74], [2.29, 3.83, 28.54], [2.43, 5.95, 29.48], [7.64, 12.87, 7.57], [7.25, 10.42, 8.44], [4.57, 6.91, 8.49], [4.85, 9.28, 7.99], [4.15, 12.61, 9.99], [1.62, 6.72, 10.01], [4.02, 10.17, 10.1], [8.76, 9.35, 10.29], [5.22, 9.39, 12.11], [5.06, 6.76, 12.25], [7.55, 10.11, 12.25], [7.64, 12.56, 12.33], [8.63, 9.18, 14.22], [4.06, 10.12, 14.34], [8.57, 6.75, 14.34], [4.26, 12.75, 14.46], [7.78, 12.75, 16.33], [7.57, 10.12, 16.45], [5.05, 6.75, 16.45], [5.11, 9.18, 16.57], [4.12, 12.56, 18.43], [8.57, 6.75, 18.55], [4.06, 10.12, 18.55], [8.77, 9.38, 18.67], [5.26, 9.38, 20.54], [5.05, 6.75, 20.66], [7.57, 10.12, 20.66], [7.64, 12.56, 20.78], [8.63, 9.18, 22.65], [4.06, 10.12, 22.77], [8.57, 6.75, 22.77], [4.26, 12.75, 22.89], [7.79, 12.77, 24.77], [7.55, 10.13, 24.85], [5.05, 6.79, 24.85], [5.08, 9.22, 25.0], [4.11, 12.61, 26.83], [1.58, 6.68, 27.05], [4.0, 10.17, 26.97], [8.73, 9.34, 27.09], [5.08, 9.65, 29.09], [4.71, 7.01, 28.76], [7.29, 10.56, 28.57], [7.49, 12.67, 29.52], [6.99, 3.82, 42.82], [8.12, 5.78, 41.07], [5.81, 5.79, 39.32], [7.05, 3.92, 36.02], [8.21, 5.85, 34.25], [5.9, 5.87, 32.47], [3.53, 1.89, 42.82], [4.67, 3.85, 41.07], [2.36, 3.86, 39.32], [3.62, 1.99, 36.05], [4.75, 3.92, 34.25], [2.43, 3.91, 32.54], [6.73, 11.53, 42.82], [7.86, 13.49, 41.07], [2.49, 0.01, 39.32], [6.83, 11.6, 36.08], [4.88, 0.06, 34.33], [2.57, 0.08, 32.57], [3.14, 13.46, 42.82], [1.22, 1.92, 41.07], [5.94, 1.94, 39.32], [0.16, 0.05, 36.08], [1.29, 1.98, 34.32], [6.02, 1.98, 32.55], [6.86, 7.68, 42.82], [7.99, 9.63, 41.07], [5.68, 9.65, 39.32], [6.95, 7.73, 36.03], [8.1, 9.71, 34.32], [5.8, 9.75, 32.57], [3.27, 9.6, 42.82], [4.41, 11.56, 41.07], [9.13, 11.58, 39.32], [3.38, 9.66, 36.06], [4.52, 11.64, 34.33], [9.25, 11.66, 32.58], [3.4, 5.75, 42.82], [4.54, 7.71, 41.07], [2.23, 7.72, 39.32], [3.48, 5.83, 36.0], [4.64, 7.78, 34.27], [2.32, 7.83, 32.52]], "largest_force_eV_per_A": 0.076}, "notes_on_the_results": {"warnings": ["The Fermi level has reached r²SCAN's own conduction band, whose carriers hold it back, so the barriers are less sure. The edges are read just behind the relaxed atoms.", "HfTe₂ has few states at its Fermi level, which its faces, strain or doping can therefore move, and it's calculated without spin–orbit coupling."]}, "run_times": ["structure search with the learned potential PET-MAD and D3 (130 atoms): 211 s on 16 vCPUs (AMD EPYC).", "r²SCAN+rVV10 potentials and edges of a bulk crystal in our DFT code (8 atoms): 8 s on 16 vCPUs (AMD EPYC).", "HSE06 band edges of a bulk crystal in our DFT code (8 atoms): 21 s on 16 vCPUs (AMD EPYC).", "r²SCAN+rVV10 relaxation of a slab in our DFT code, 3 runs (42 to 130 atoms): 41 to 300 s each on 16 vCPUs (AMD EPYC).", "r²SCAN+rVV10 single point of a slab in our DFT code, 2 runs (88 to 130 atoms): 174 to 519 s each on 60 vCPUs (AMD EPYC, Intel Xeon).", "r²SCAN+rVV10 single point of a slab in our DFT code (42 atoms): 107 s on 16 vCPUs (AMD EPYC)."]}